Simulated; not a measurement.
{"material": "amorphous Al₇₂Si₂₈ oxide", "family": "silicate, aluminate and oxynitride glasses", "design": {"Al": 72, "Mg": 0, "Sr": 0, "La": 0, "Y": 0, "Sc": 0, "Ta": 0, "Ti": 0, "nitrogen": 0}, "nominal_atomic_percent": {"Al": 27.27, "Si": 10.61, "O": 62.12}, "method": "One small cell of this glass, which a learned potential quenched from the melt. r²SCAN in the DFT code relaxed the atoms without spin, in a cell whose volume the potential had set, and HSE06 was run on the result. A gap lies between a cell's highest filled and lowest empty levels at Γ, so tail and defect states count. The formation energy is from the elements' crystals and O₂ and N₂ molecules, with no correction. The quench is many orders of magnitude faster than any real melt's, and the glass has no hydrogen or pores, so a deposited film may be denser or lighter. This composition may crystallise or unmix when it is really melted.", "check_against_measurements": "None of these values has been checked against measurements.", "atoms_in_the_cell": {"Al": 22, "O": 49, "Si": 8}, "shows_crystalline_order": false, "formation_energy_ev_per_atom": -3.055, "r2scan_gap_ev": 4.584, "hse06_gap_ev": 5.697, "relaxation": {"converged": true, "steps": 6, "energy_change_ev": -0.067, "largest_force_left_ev_per_angstrom": 0.035}, "structure_from_the_learned_potential": {"cubic_cell_side_angstrom": 9.902, "positions_angstrom": {"Al": [[7.773, 5.509, 7.123], [6.472, 0.646, 8.449], [9.667, 0.681, 5.526], [5.646, 3.47, 8.086], [1.828, 3.927, 3.557], [7.839, 4.209, 0.13], [6.4, 9.689, 1.638], [8.186, 8.137, 7.0], [6.709, 1.884, 4.689], [4.029, 2.676, 3.966], [8.835, 2.409, 3.023], [8.988, 4.951, 4.445], [9.334, 8.885, 2.081], [9.506, 6.762, 9.608], [4.845, 4.393, 1.053], [2.604, 4.583, 8.379], [8.413, 2.988, 7.145], [7.359, 6.637, 1.92], [4.569, 4.503, 5.898], [5.654, 6.93, 5.241], [2.309, 0.726, 3.416], [8.758, 1.375, 0.544]], "O": [[7.091, 0.753, 0.29], [8.434, 4.208, 8.409], [5.878, 5.615, 1.881], [4.947, 3.576, 2.623], [9.455, 8.815, 5.925], [3.074, 3.985, 4.84], [9.692, 8.247, 0.538], [5.194, 8.224, 4.202], [6.898, 2.217, 7.682], [8.149, 5.897, 0.559], [2.283, 6.168, 7.706], [3.988, 3.822, 7.553], [6.133, 4.852, 7.143], [9.72, 1.809, 6.931], [1.413, 3.357, 8.327], [2.447, 9.42, 2.241], [2.53, 2.421, 2.92], [2.808, 9.405, 9.614], [2.174, 0.893, 7.586], [2.038, 5.26, 2.503], [7.525, 8.363, 2.092], [0.07, 3.684, 3.66], [1.109, 0.707, 4.565], [3.893, 0.796, 4.259], [7.18, 7.005, 6.086], [0.975, 5.733, 0.066], [8.546, 3.018, 1.201], [3.627, 8.569, 7.304], [6.154, 0.7, 3.147], [5.586, 5.326, 4.507], [0.157, 8.196, 3.458], [1.979, 7.786, 5.509], [3.09, 7.164, 1.05], [7.435, 9.303, 7.901], [7.783, 5.629, 3.32], [4.2, 6.383, 6.083], [6.04, 3.814, 9.805], [5.331, 2.903, 5.187], [6.165, 0.414, 5.584], [3.329, 4.753, 0.223], [4.912, 9.0, 1.198], [4.747, 0.841, 8.404], [8.372, 4.249, 5.923], [0.154, 1.275, 9.374], [9.875, 6.234, 5.141], [8.814, 6.785, 7.962], [9.152, 0.773, 2.162], [7.253, 3.252, 3.492], [8.443, 1.565, 4.658]], "Si": [[6.279, 4.583, 3.252], [0.992, 1.842, 8.148], [0.464, 7.733, 4.939], [5.278, 9.802, 4.363], [2.24, 5.815, 1.033], [3.391, 9.899, 8.21], [3.33, 8.767, 1.09], [2.94, 7.22, 6.699]]}}, "structure_relaxed_by_dft": {"cubic_cell_side_angstrom": 9.902, "positions_angstrom": {"Al": [[7.771, 5.522, 7.123], [6.49, 0.642, 8.418], [9.674, 0.67, 5.534], [5.637, 3.493, 8.075], [1.822, 3.919, 3.56], [7.845, 4.215, 0.147], [6.396, 9.694, 1.64], [8.206, 8.14, 6.984], [6.687, 1.869, 4.707], [4.014, 2.669, 3.971], [8.821, 2.4, 3.039], [8.999, 4.946, 4.454], [9.366, 8.885, 2.062], [9.528, 6.784, 9.601], [4.845, 4.403, 1.059], [2.582, 4.614, 8.391], [8.427, 2.991, 7.154], [7.383, 6.638, 1.934], [4.543, 4.501, 5.895], [5.655, 6.922, 5.241], [2.299, 0.723, 3.4], [8.756, 1.363, 0.55]], "O": [[7.094, 0.743, 0.279], [8.42, 4.21, 8.416], [5.907, 5.604, 1.879], [4.938, 3.589, 2.634], [9.473, 8.793, 5.892], [3.072, 3.985, 4.835], [9.715, 8.275, 0.511], [5.19, 8.217, 4.205], [6.891, 2.233, 7.672], [8.178, 5.903, 0.569], [2.273, 6.189, 7.683], [3.971, 3.834, 7.568], [6.13, 4.861, 7.13], [9.735, 1.807, 6.936], [1.388, 3.381, 8.338], [2.365, 9.441, 2.198], [2.524, 2.423, 2.915], [2.791, 9.338, 9.581], [2.202, 0.925, 7.609], [2.001, 5.264, 2.517], [7.538, 8.366, 2.071], [0.061, 3.667, 3.674], [1.119, 0.716, 4.577], [3.895, 0.785, 4.219], [7.179, 7.011, 6.093], [0.997, 5.75, 0.051], [8.531, 3.007, 1.213], [3.624, 8.584, 7.254], [6.174, 0.683, 3.17], [5.588, 5.313, 4.508], [0.161, 8.122, 3.418], [1.999, 7.776, 5.464], [3.086, 7.166, 1.105], [7.541, 9.361, 7.883], [7.781, 5.62, 3.336], [4.207, 6.377, 6.091], [6.036, 3.828, 9.797], [5.306, 2.89, 5.206], [6.121, 0.41, 5.611], [3.326, 4.768, 0.239], [4.879, 9.036, 1.237], [4.764, 0.789, 8.417], [8.367, 4.252, 5.93], [0.153, 1.289, 9.378], [9.902, 6.212, 5.158], [8.814, 6.787, 7.962], [9.156, 0.774, 2.173], [7.24, 3.244, 3.498], [8.425, 1.553, 4.688]], "Si": [[6.283, 4.583, 3.248], [1.006, 1.856, 8.161], [0.482, 7.712, 4.912], [5.27, 9.793, 4.368], [2.234, 5.818, 1.058], [3.391, 9.882, 8.203], [3.299, 8.77, 1.095], [2.943, 7.226, 6.67]]}}, "run_times": ["a learned potential's quench at 7 K/ps in LAMMPS, 4 melts to a run, 4 runs (399 to 401 atoms): 3,565 to 3,645 s each on 4 vCPUs (AMD EPYC).", "a learned potential's quench of 6 small cells in LAMMPS (79 atoms): 213 s on 4 vCPUs (AMD EPYC).", "r²SCAN relaxation, 6 runs (79 to 82 atoms): 22 to 39 s each on 16 vCPUs (AMD EPYC, Intel Xeon).", "r²SCAN single point, 6 runs (79 to 82 atoms): 5 to 6 s each on 16 vCPUs (AMD EPYC, Intel Xeon).", "HSE06 single point, 6 runs (79 to 82 atoms): 10 to 30 s each on 16 vCPUs (AMD EPYC, Intel Xeon)."]}